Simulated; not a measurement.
{"formula": "Ra2ZnN2", "space_group": "I4/mmm", "property": "band gap", "method": {"name": "HSE06, without phonons or spin–orbit coupling, but for the values that name the coupling", "program": "dft", "known_error": "In our tests on 150 semiconductors to which it gave 1 to 4 eV, HSE06 missed the measured gap by 0.3 eV on average, and was up to about 1 eV too narrow in ionic ones."}, "notes": ["The change that spin–orbit coupling makes to the gap is from HSE06 made self-consistent with it.", "In our tests on 16 gaps under 4 eV, HSE06 with the coupling was 0.2 eV narrower than measured on average, and it can be 1 eV narrower in an ionic crystal.", "Coordinates of k are in the reciprocal axes of the conventional cell.", "The remaining notes are on the crystal's structure and ground state.", "Nearly all the compounds of Ra from which the hull is built are copies of like elements' compounds, so a missing competing phase is likelier than usual."], "structure": {"cell": {"a": 4.31, "c": 13.146}, "sites": [["Ra", "4e", 0, 0, 0.3457], ["Zn", "2a", 0, 0, 0], ["N", "4e", 0, 0, 0.1385]], "relaxed_in": "r²SCAN", "starting_structure": "a guess, made by putting other elements into another crystal's structure, with its cell estimated from like compounds, by learned potentials and a fit to DFT's volumes"}, "values": {"band_gap_eV": 1.06, "gap_type": "indirect", "valence_top_at": "zone-boundary point k = (0.5, 0.5, 0)", "conduction_bottom_at": "Γ", "least_direct_gap_eV": 1.2, "least_direct_gap_at": "Γ", "band_gap_with_spin_orbit_eV": 0.98, "least_direct_gap_with_spin_orbit_eV": 1.03}, "ground_state": {"method": "r²SCAN", "program": "dft", "energy_above_hull_meV_per_atom": 0, "band_gap_eV": 0.64, "band_gap_with_spin_orbit_eV": 0.57, "magnetic_order": "none"}, "run_times": {"this_property": ["HSE06 single point with band energies (5 atoms, 147 k-points, bands at 3 k-points): 12 s on 16 vCPUs (Intel Xeon).", "HSE06 single point (5 atoms, 32 k-points): 13 s on 16 vCPUs (Intel Xeon).", "HSE06+SOC single point (5 atoms, 32 k-points): 5.5 min on 16 vCPUs (Intel Xeon).", "Together these used 95 vCPU-minutes."]}}